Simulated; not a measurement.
{"formula": "Y2Pt5Cu5", "space_group": "Pmmm", "property": "Bader charges", "method": {"name": "r²SCAN, with Bader's analysis of the density", "program": "our DFT code", "known_error": "In our tests on over 100 crystals, our DFT code's and VASP's mean charges of an element differed by 0.01 e in the median, and by about 0.3 e at most, in perchlorates, where our DFT code's match a calculation with all the electrons."}, "notes": ["Sites are numbered by element in the order of the structure's list, and are given only where an element's atoms differ by 0.05 e or more.", "A Bader charge is not an oxidation state: in a salt it's usually smaller, and in an alloy it also counts how the atoms share the space.", "Our own script averages the atoms' charges, and gives any maximum of the density on a bond between two like atoms of a non-metal or metalloid to those atoms.", "Electrons between the atoms, as in an electride, count as an atom's unless the density has a maximum there.", "The values leave out spin–orbit coupling."], "structure": {"cell": {"a": 4.039, "b": 5.422, "c": 8.907}, "sites": [["Y", "1a", 0, 0, 0], ["Y", "1g", 0, 0.5, 0.5], ["Pt", "1d", 0.5, 0, 0.5], ["Pt", "4v", 0.5, 0.2498, 0.2394], ["Cu", "1f", 0.5, 0.5, 0], ["Cu", "2q", 0, 0, 0.3295], ["Cu", "2r", 0, 0.5, 0.1546]], "relaxed_in": "r²SCAN", "starting_structure": "a guess, made by putting other elements into another crystal's structure, and relaxing or resizing it with learned potentials"}, "values": {"mean_charges_e": {"Y": 1.91, "Pt": -0.82, "Cu": 0.06}, "charges_of_unlike_sites_e": {"Pt1": -0.73, "Pt2": -0.85, "Cu1": 0.06, "Cu2": 0.11, "Cu3": 0.01}, "mean_basin_volumes_Å3": {"Y": 15.3, "Pt": 20.7, "Cu": 12.2}}, "ground_state": {"method": "r²SCAN", "program": "our DFT code", "energy_above_hull_meV_per_atom": 36, "magnetic_order": "none"}, "run_times": {"this_property": ["Our DFT code, r²SCAN single point with Bader charges (12 atoms, 432 k-points): 94 s on 4 vCPUs (Intel Xeon)."]}}